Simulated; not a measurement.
{"property": "binding of a point defect to a dislocation", "host": "Zr", "host_structure": "hcp", "dislocation": "prismatic ⟨a⟩ edge dislocation", "burgers_vector": "1/3⟨11-20⟩, 3.18 Å long", "line": "[0001]", "glide_plane": "{1-100}", "defect": "Ag in place of Zr", "series": ["Substitutes for Zr, and its vacancy, at the prismatic ⟨a⟩ edge dislocation in Zr, by defect", "Ag in place of Zr at the dislocations of Zr, by dislocation", "Substitutional Ag at the prismatic ⟨a⟩ edge dislocation in hcp elements, by host"], "definition": "The defect's energy in the perfect crystal less that at its best place found at the core, each over the same cell without it, so that a positive value means attraction. The defect is defined by the atoms added and removed, and may take any shape.", "cell": "A periodic cell of 648 atoms, 10.2 Å long along the line, has two straight dislocations of opposite sign. Each lies 25 Å from the nearest other, and the cell was strained to cancel its mean normal stresses across the line, which leaves shear stresses of up to 0.1 GPa. Like dislocations repeat every 43 Å on a glide plane, which makes a split or spread core narrower than a lone one. One dislocation takes the defect.", "method": "Plane-wave PAW DFT in our DFT code, at 0 K, with no vibrations or spin–orbit coupling. Every run has a cutoff of 330 eV (the middle of its fade, and below the program's default for many elements) and Gaussian smearing of 0.25 eV. PBEsol relaxed the structures, at its own lattice. The values in r²SCAN and RPBE are single points on those, scaled to each one's own volume. Each supercell's energy follows our DFT code's search for lower electronic states, magnetic ones included. The reference is a perfect supercell of 256 atoms with the same length along the line. Forces are under 0.02 eV/Å, with the atoms over 13 Å across the line from the defect held, on a 1×1×2 k-mesh that is shifted by a quarter step. Half-shifted meshes of 2×2×6 and 3×3×6 in the two cells, run from the same moments with no new search, change PBEsol's binding by +0.02 eV, which is added to each method's value. They also decide between places within 0.08 eV.", "search": "At the core the learned potential PET-MAD made 47 relaxations, from unlike sites and from random leaps. DFT relaxed 4 structures: the lowest of those and some sites picked for their strain or bonding. The perfect crystal was searched likewise, with 1 in DFT.", "known_errors": "This kind of calculation narrowly missed its check against measurements. r²SCAN gave 9 of 13 bindings within a factor of 1.5 (median error 18%), while H in Al, N in Fe, O in Ta and Ag in Al were 36 to 70% too weak. Differences between like cases had 13 of 16 signs right, but a median error of 53%, where 50% was allowed. That covers only the hosts Al, Fe, Ni, Cu, Ag, Ta and W. In a test with embedded-atom potentials, this cell bound a vacancy 27% more strongly in Mg and 57% more strongly in Zr than a cell over twice as wide. In 5 DFT repeats, a line at least half as long again changed the binding by 0.015 eV (3%) on average. In 11 random cases, a search twice as wide and from another seed changed none by over 0.03 eV (3%). On nine bindings in Al, Cu, Mo and W, eight of them in smaller cells, r²SCAN in VASP differed by 0.012 eV (2%) on average, and by at most 0.035 eV (9%). On 27 in Al, Nb and Ta it differed by 0.029 eV (4%) on average, and most for Fe, whose moments differed too: by 0.12 eV (14%) in Ta, and by 0.23 eV in Nb, where our DFT code found no binding. In 58 tests of r²SCAN, PBEsol and RPBE on small cells, these settings gave forces within 0.5% of those at 600 eV with the default cores.", "binding_energy_eV": {"PBEsol": 0.46, "r²SCAN": 0.63, "RPBE": 0.54}, "agreement": "All find attraction. They span 0.17 eV, or 31% of their mean size.", "by_place": {"about": "PBEsol's binding at each unlike place that it relaxed, on the relaxations' mesh, plus the finer meshes' change of the best place's binding. So the other rows can be 0.1 eV off.", "columns": ["x from the core's middle (Å)", "y", "the clean site's volume (% over the crystal's)", "nearest atoms", "binding (eV)"], "rows": [[1.0, -1.4, -4.2, "11 Zr at 2.81–3.27 Å", 0.46], [-2.0, -1.4, -4.0, "11 Zr at 2.81–3.29 Å", 0.44], [19.2, 3.0, 0.0, "12 Zr at 3.10–3.20 Å", 0.04, "between the dislocations"], [1.1, 1.6, 9.0, "13 Zr at 2.93–3.60 Å", -0.54]]}, "structures_in_PBEsol": {"about": "Of the main states. Atoms are given in Å from the guest, with z along the line, and at the core y normal to {1-100}. The crystal's nearest neighbours are 3.17 Å apart. A Löwdin charge depends on its basis, and suits only a comparison of the two places.", "clean_core": {"atoms_unlike_the_crystal's_by_common_neighbour_analysis_in_5.12_ang_of_line": {"other": 16}}, "at_the_core": {"ang_from_the_core's_middle": 1.7, "side": "the extra half-plane's (compressed)", "clean_site's_Voronoi_volume_percent_over_the_crystal's": -4.2, "nearest_atoms": "11 Zr at 2.81–3.27 Å", "ang_off_its_site": 0.13, "host_atoms_that_moved_over_0.3_bonds": 0, "Lowdin_charge_e": 0.54, "moment_added_to_the_cell_muB": 0.0, "atoms": ["Ag 0.00 0.00 0.00", "Zr 2.81 -0.09 0.00", "Zr -2.81 -0.13 0.00", "Zr 0.08 2.86 0.00", "Zr 0.01 -1.61 -2.45", "Zr 0.01 -1.62 2.44", "Zr -1.49 1.17 -2.61", "Zr -1.49 1.17 2.61", "Zr 1.48 1.18 2.64", "Zr 1.48 1.18 -2.65", "Zr 1.56 -2.87 0.00", "Zr -1.51 -2.90 0.00", "Zr -2.99 -1.73 2.56", "Zr -2.99 -1.73 -2.57", "Zr 3.00 -1.74 2.57", "Zr 3.00 -1.74 -2.57", "Zr -3.23 2.90 0.00", "Zr 3.42 2.92 0.00"]}, "in_the_perfect_crystal": {"nearest_atoms": "12 Zr at 3.11–3.14 Å", "ang_off_its_site": 0.0, "host_atoms_that_moved_over_0.3_bonds": 0, "Lowdin_charge_e": 0.51, "moment_added_to_the_cell_muB": 0.0, "atoms": ["Ag 0.00 0.00 0.00", "Zr 1.56 -0.91 2.54", "Zr 0.00 1.80 -2.54", "Zr 0.00 1.81 2.54", "Zr -1.57 -0.90 -2.54", "Zr 1.56 -0.90 -2.54", "Zr -1.57 -0.91 2.54", "Zr 3.14 0.04 0.00", "Zr -3.14 0.04 0.00", "Zr 1.61 2.70 0.00", "Zr 1.54 -2.74 0.00", "Zr -1.53 -2.74 0.00", "Zr -1.61 2.70 0.00", "Zr 3.19 1.84 2.58", "Zr 3.19 1.84 -2.58", "Zr -3.20 1.84 -2.58", "Zr 0.00 -3.69 -2.58", "Zr -3.20 1.85 2.58", "Zr 0.00 -3.69 2.58"]}}, "run_times": ["PBEsol relaxation of the host alone in the dipole's cell, with a search for lower electronic states, in our DFT code (648 atoms): 279 s on one H100.", "a search of a defect's sites and shapes, with the learned potential PET-MAD, 2 runs (256 to 648 atoms): 84 to 141 s each on 16 vCPUs (AMD EPYC).", "PBEsol relaxation of the defect in the dipole's cell, with a search for lower electronic states, in our DFT code, 4 runs (648 atoms): 223 to 246 s each on one H100.", "PBEsol single point of the host alone in the dipole's cell, on a finer mesh, in our DFT code (648 atoms): 116 s on one H100.", "PBEsol single point of the defect in the dipole's cell, on a finer mesh, in our DFT code, 2 runs (648 atoms): 109 to 112 s each on one H100.", "r²SCAN single point of the defect in the dipole's cell, with a search for lower electronic states, in our DFT code (648 atoms): 475 s on one H100.", "r²SCAN single point of the host alone in the dipole's cell, with a search for lower electronic states, in our DFT code (648 atoms): 447 s on one H100.", "RPBE single point of the defect in the dipole's cell, with a search for lower electronic states, in our DFT code (648 atoms): 211 s on one H100.", "RPBE single point of the host alone in the dipole's cell, with a search for lower electronic states, in our DFT code (648 atoms): 210 s on one H100.", "PBEsol relaxation of the host alone in the perfect supercell, with a search for lower electronic states, in our DFT code (256 atoms): 39 s on one H100.", "PBEsol relaxation of the defect in the perfect supercell, with a search for lower electronic states, in our DFT code (256 atoms): 48 s on one H100.", "PBEsol single point of the host alone in the perfect supercell, on a finer mesh, in our DFT code (256 atoms): 26 s on one H100.", "PBEsol single point of the defect in the perfect supercell, on a finer mesh, in our DFT code (256 atoms): 33 s on one H100.", "r²SCAN single point of the defect in the perfect supercell, with a search for lower electronic states, in our DFT code (256 atoms): 73 s on one H100.", "r²SCAN single point of the host alone in the perfect supercell, with a search for lower electronic states, in our DFT code (256 atoms): 64 s on one H100.", "RPBE single point of the defect in the perfect supercell, with a search for lower electronic states, in our DFT code (256 atoms): 45 s on one H100.", "RPBE single point of the host alone in the perfect supercell, with a search for lower electronic states, in our DFT code (256 atoms): 40 s on one H100."]}